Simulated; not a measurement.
{"formula": "Ru3Al2Si3", "space_group": "P-1", "property": "Seebeck coefficient against doping and temperature", "of": {"carriers": "electrons"}, "method": {"name": "Boltzmann equation at a constant relaxation time, on r²SCAN's bands with spin–orbit coupling", "program": "The DFT code and BoltzTraP2 26.3.1", "known_error": "In our tests on 18 doped crystals with gaps under 1 eV in r²SCAN, it missed 76 measured coefficients by 24 μV/K in the median, and nine in ten by under 100."}, "notes": ["BoltzTraP2 interpolated the bands from 353 k-points that symmetry leaves distinct, and misses further points near the edges by about 3 meV.", "In an intermetallic compound of a transition metal, HSE06 can make the gap far too wide.", "The undoped values hang on the gap, and the coefficient above all on the assumption that electrons and holes have the same relaxation time.", "Each mass is that of one parabolic band with as many electrons and the same conductivity or Seebeck coefficient. Those are of the electrons alone, and count the undoped crystal's own among them.", "The values without an axis are for grains of all orientations side by side. In so low a symmetry the axes are the conductivity's principal ones, which are found anew at each doping and temperature.", "While one sign of carrier conducts, the coefficient depends on how the relaxation time changes with energy, and not on its length. The second set of values has scattering in proportion to the density of states, which in doped crystals missed measurements by more, nearly always falling short, and sometimes had the wrong sign.", "Doping only moves the Fermi level in the static crystal's bands, which is crude at 10²¹ per cm³. Phonon drag and polarons are left out, and whether the crystal can be so doped or so heated isn't calculated.", "The remaining notes are on the crystal's structure and ground state.", "In an intermetallic compound, boride, carbide or silicide of a transition metal, the gap in r²SCAN can be too wide as well as too narrow."], "caution": "Some of these results are doubtful; see the notes after them.", "values": {"net_doping_per_cm3": [1e+18, 1e+19, 1e+20, 1e+21], "seebeck_coefficient_microvolt_per_K": {"300 K": [-354, -297, -143, -86], "600 K": [151, 5, -255, -132], "900 K": [158, 143, -67, -164]}, "seebeck_coefficient_with_scattering_by_density_of_states_microvolt_per_K": {"300 K": [87, -205, -53, 42], "600 K": [179, 197, -25, -1], "900 K": [120, 126, 151, 10]}, "seebeck_coefficient_by_axis_microvolt_per_K": {"best conducting": {"300 K": [-365, -280, -118, -62], "600 K": [141, 4, -217, -108], "900 K": [149, 137, -48, -156]}, "second": {"300 K": [-347, -361, -211, -113], "600 K": [146, -45, -323, -153], "900 K": [168, 144, -136, -162]}, "third": {"300 K": [-243, -365, -205, -97], "600 K": [197, 97, -288, -158], "900 K": [168, 160, 12, -195]}}, "conductivity_over_relaxation_time_1e18_per_ohm_m_s": {"300 K": [0.053, 0.42, 3.2, 15], "600 K": [0.74, 0.6, 1.9, 12], "900 K": [2.7, 2.6, 2.1, 9.2]}, "conductivity_over_relaxation_time_by_axis_1e18_per_ohm_m_s": {"best conducting": {"300 K": [0.12, 1.0, 7.0, 22], "600 K": [1.3, 1.1, 3.3, 17], "900 K": [4.2, 3.9, 3.2, 12]}, "second": {"300 K": [0.024, 0.18, 1.8, 17], "600 K": [0.55, 0.46, 1.6, 14], "900 K": [2.4, 2.3, 2.1, 11]}, "third": {"300 K": [0.011, 0.076, 0.77, 6.1], "600 K": [0.35, 0.27, 0.61, 4.8], "900 K": [1.6, 1.5, 1.1, 4.1]}}, "undoped_seebeck_coefficient_microvolt_per_K": {"300 K": 173, "600 K": 162, "900 K": 160}, "undoped_seebeck_coefficient_with_scattering_by_density_of_states_microvolt_per_K": {"300 K": 336, "600 K": 175, "900 K": 120}, "undoped_seebeck_coefficient_by_axis_microvolt_per_K": {"best conducting": {"300 K": 140, "600 K": 151, "900 K": 150}, "second": {"300 K": 239, "600 K": 161, "900 K": 171}, "third": {"300 K": 259, "600 K": 204, "900 K": 168}}, "undoped_conductivity_over_relaxation_time_1e18_per_ohm_m_s": {"300 K": 0.04, "600 K": 0.77, "900 K": 2.8}, "undoped_conductivity_over_relaxation_time_by_axis_1e18_per_ohm_m_s": {"best conducting": {"300 K": 0.083, "600 K": 1.4, "900 K": 4.2}, "second": {"300 K": 0.023, "600 K": 0.57, "900 K": 2.4}, "third": {"300 K": 0.014, "600 K": 0.37, "900 K": 1.6}}, "undoped_carriers_of_each_sign_per_cm3": {"300 K": 2.2e+17, "600 K": 6.6e+18, "900 K": 3.5e+19}, "fermi_level_above_the_conduction_band_bottom_eV": {"300 K": [-0.08, -0.02, 0.05, 0.16], "600 K": [-0.16, -0.13, -0.02, 0.12], "900 K": [-0.2, -0.19, -0.11, 0.07]}, "conductivity_mass_in_electron_masses": {"300 K": [0.64, 0.67, 0.88, 1.9], "600 K": [1.4, 1.4, 1.6, 2.4], "900 K": [2.4, 2.4, 2.4, 3.1]}, "seebeck_mass_in_electron_masses": {"300 K": [0.99, 1.0, 1.2, 3.0], "600 K": [1.8, 1.8, 1.9, 2.6], "900 K": [2.3, 2.3, 2.3, 2.5]}, "highest_power_factor_over_relaxation_time_1e10_W_per_m_K2_s": {"300 K": 11, "600 K": 21, "900 K": 25}, "doping_at_that_power_factor_per_cm3": {"300 K": 1e+21, "600 K": 8e+20, "900 K": 1e+21}, "seebeck_coefficient_at_that_power_factor_microvolt_per_K": {"300 K": -86, "600 K": -147, "900 K": -164}, "with_a_coefficient_of_at_least_100_microvolt_per_K": {"highest_power_factor_over_relaxation_time_1e10_W_per_m_K2_s": {"300 K": 9.4}, "doping_at_that_power_factor_per_cm3": {"300 K": 5e+20}, "seebeck_coefficient_at_that_power_factor_microvolt_per_K": {"300 K": -100}}, "gap_of_these_bands_eV": 0.19}, "structure": {"cell": {"a": 4.756, "b": 6.635, "c": 7.817, "alpha": 102.7, "beta": 106.35, "gamma": 100.59}, "sites": [["Ru", "2i", 0.0399, 0.2886, 0.4217], ["Ru", "2i", 0.1372, 0.32, 0.0571], ["Ru", "2i", 0.3683, 0.0269, 0.2343], ["Al", "2i", 0.048, 0.643, 0.2681], ["Al", "2i", 0.4219, 0.6749, 0.0592], ["Si", "2i", 0.1891, 0.9771, 0.8884], ["Si", "2i", 0.2657, 0.0253, 0.5227], ["Si", "2i", 0.4589, 0.5848, 0.6484]], "relaxed_in": "r²SCAN", "starting_structure": "a guess, made by putting other elements into another crystal's structure, and relaxing or resizing it with learned potentials"}, "ground_state": {"method": "r²SCAN", "program": "dft", "energy_above_hull_meV_per_atom": 0, "magnetic_order": "none"}, "notes_on_the_results": {"notes": ["The undoped crystal's own electrons and holes change the coefficient by 10 μV/K or more up to 10¹⁸ per cm³ at 300 K, up to 10²⁰ at 600 K and up to 10²⁰ at 900 K, and the second set's often at heavier doping and lower temperature too. Those values, of which some even have their sign reversed, hang on the gap, and on giving electrons and holes the same relaxation time. HSE06 gives these bands a gap of 0.60 eV.", "The bands have a gap of 0.19 eV, against a gap of 0.19 eV without spin–orbit coupling.", "Within 0.3 eV of their bottom, the conduction bands have minima at the zone-boundary point k = (0, 0.5, 0) (one valley), at a point near k = (0.45, 0.4, −0.52) (2 valleys, 0.13 eV higher), at a point near k = (−0.38, 0.15, 0.32) (2 valleys, 0.14 eV higher) and at the zone-boundary point k = (−0.5, 0.5, 0.5) (one valley, 0.23 eV higher). Here k is in the reciprocal axes of the conventional cell. Valleys with a barrier of under 15 meV between them count as one.", "The highest power factor is sought among the dopings of 10¹⁷ to 10²¹ per cm³ that give the coefficient the carriers' own sign, and leave the Fermi level within 0.5 eV of the gap. At 300 and 900 K it is still rising at one of those limits. At 300 K its coefficient is under 100 μV/K in size, so the carriers' own conduction of heat would leave a poor thermoelectric."]}, "run_times": {"this_property": ["r²SCAN+SOC single point with band energies, 3 runs (16 atoms, 96 k-points): from 29 s (bands at 189 k-points) to 58 s (bands at 96 k-points) on 16 vCPUs, summing to 2.2 min.", "BoltzTraP2, band interpolation and Boltzmann transport (16 atoms, 8 bands, 353 irreducible k-points): 9 s on 4 vCPUs (AMD EPYC).", "BoltzTraP2, band interpolation and search for valleys (16 atoms, 8 bands, 353 irreducible k-points): 6 s on 4 vCPUs (AMD EPYC).", "Together these used 36 vCPU-minutes."]}}